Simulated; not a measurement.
{"series": "Adsorption of OHx on bare amorphous InGaZnO₄", "what_changes": "the number of H", "about": "These values are gathered from the members' own records, and the series may have further members that aren't given here. A pair of members is compared in the methods that have both. The methods disagree on it if two put it in opposite orders, each by more than any stated margin, and it's otherwise too close to tell if one is within that margin. Signs are counted likewise. A percentage is null where the mean size is within the margin. Agreement between methods doesn't show that they're right.", "quantities": [{"quantity": "adsorption energy, in eV", "methods_and_checks": ["Plane-wave PAW DFT, with one adsorbate in a periodic slab's cell. A learned potential proposed the poses, r²SCAN+rVV10 relaxed the best, and the other functionals took its lowest structure, which they relaxed again on metals and left as it was elsewhere, so another form may be lower in them. Each value is for the lowest structure found in which the adsorbate stays whole, counted from the clean slab and the free adsorbate, and is negative for binding. A member that reacted in every start, or in effect in its lowest structure, is missing. Reactions weren't searched for and no barrier was calculated, so a member with no remark on a lower product may be only metastable too. Members can also differ in their cell, as each one's coverage shows, and unlike surfaces in their slab's thickness and in how fully they're ended."], "members": [{"member": "O", "note": "0.9 per nm²; O bonded to the surface's In at 2.05 Å, with 1 In–O bond of the slab opened, reaching below the outermost atoms; its class is unchecked against measurements", "r²SCAN+rVV10": -2.41, "rev-vdW-DF2": -2.78, "RPBE-D3": -2.51, "HSE06-D3": -2.22, "ωB97M-V": -2.33}, {"member": "OH", "note": "0.9 per nm²; O bonded to the surface's Zn at 1.94 Å; its class is unchecked against measurements; its own record has a doubt", "r²SCAN+rVV10": -1.94, "rev-vdW-DF2": -2.06, "RPBE-D3": -1.83, "HSE06-D3": -1.34}, {"member": "H2O", "note": "0.9 per nm²; O bonded to the surface's Zn at 2.03 Å, hydrogen-bonded; the search also met a lower product of a reaction, at -1.55 eV in r²SCAN+rVV10; its class is unchecked against measurements", "r²SCAN+rVV10": -1.45, "rev-vdW-DF2": -1.26, "RPBE-D3": -1.18, "HSE06-D3": -1.36, "ωB97M-V": -1.38}], "agreement": {"margin": 0.05, "all methods": {"on_each_member's_sign": {"agree": 3, "disagree": 0}, "on_each_pair's_order": {"agree": 2, "disagree": 0, "too_close_to_tell": 1}}, "rev-vdW-DF2 against r²SCAN+rVV10": {"on_each_member's_sign": {"agree": 3, "disagree": 0}, "on_each_pair's_order": {"agree": 3, "disagree": 0}, "mean_difference": -0.1, "mean_absolute_difference_as_percent_of_the_mean_size": 11.7, "mean_absolute_difference_in_changes_between_members_as_percent_of_their_mean_size": 58.3}, "RPBE-D3 against r²SCAN+rVV10": {"on_each_member's_sign": {"agree": 3, "disagree": 0}, "on_each_pair's_order": {"agree": 3, "disagree": 0}, "mean_difference": 0.0933, "mean_absolute_difference_as_percent_of_the_mean_size": 8.3, "mean_absolute_difference_in_changes_between_members_as_percent_of_their_mean_size": 38.5}, "HSE06-D3 against r²SCAN+rVV10": {"on_each_member's_sign": {"agree": 3, "disagree": 0}, "on_each_pair's_order": {"agree": 2, "disagree": 0, "too_close_to_tell": 1}, "mean_difference": 0.293, "mean_absolute_difference_as_percent_of_the_mean_size": 15.2, "mean_absolute_difference_in_changes_between_members_as_percent_of_their_mean_size": 53.1}, "ωB97M-V against r²SCAN+rVV10": {"on_each_member's_sign": {"agree": 2, "disagree": 0}, "on_each_pair's_order": {"agree": 1, "disagree": 0}, "mean_difference": 0.075, "mean_absolute_difference_as_percent_of_the_mean_size": 3.9, "mean_absolute_difference_in_changes_between_members_as_percent_of_their_mean_size": 1.0}}}]}